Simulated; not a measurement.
{"property": "how strain changes a point defect's energies", "host": "SiGe ordered as zinc blende", "formula": "SiGe", "defect": "Re on a site of Si", "symbol": "Re_Si", "method": "Plane-wave PAW DFT, in a supercell of 256 sites with one k-point away from Γ, Gaussian smearing of 0.01 eV and no symmetry, at 0 K and without vibrations, dispersion or spin–orbit coupling. Each charge starts from its own lowest site, structure and spin, which a search of many sites, rebonded shapes and random moves had found in r²SCAN and HSE06, without strain. HSE06 relaxed the atoms to 0.005 eV/Å without strain, and to 0.01 at each strain of the series. DD-r²SCAN and r²SCAN each moved the atoms again, without strain. Each method has its own lattice and elastic constants, and its cutoff's middle is 390 eV in HSE06, 450 eV in DD-r²SCAN and 450 eV in r²SCAN. DD-r²SCAN is a dielectric-dependent global hybrid on r²SCAN, whose 7.7% of exact exchange is the inverse of r²SCAN's optical permittivity. G₀W₀ gives only the slope of the host's gap, on r²SCAN's orbitals and lattice and among 6×6×6 k-points. Each relaxed cell was searched for lower electronic states, with an open shell's net spin held. A strained one starts from the unstrained structure and magnetic order, so another form may come lower under strain. Dipoles come from the stress less the perfect supercell's, averaged over the defect's own symmetry. Charged formation energies have Kumagai and Oba's correction, with r²SCAN's static permittivity and its slope in the strain. Their dipoles take the band edge's own slope, in place of the program's estimated offset.", "known_error": "Against measurements, and as a share of their mean size, HSE06 missed the volumes of 12 dopants in Si, Ge, GaAs and diamond by 20% on average, the pressure shifts of 16 levels in Si, Ge, GaAs and InP by 19%, and the traceless dipoles of 6 defects in Si and diamond by 26%, with every clear sign right. Most of those levels' shifts are largely the band's own. No other host was checked, and so no oxide or nitride.", "definitions": "Strain and stress are positive in tension. The conventional cell's a lies along x and its b in the plane of x and y, and tensors are listed as xx, yy, zz, yz, xz and xy. The elastic dipole is minus the formation energy's slope in the strain, with the atoms' chemical potentials fixed. The relaxation volume is that energy's slope in the pressure, where 1 Å³ is 6.24 meV/GPa. It's the crystal's change of volume at a fixed number of sites. An atom's listed neighbours are only its nearest, and may leave out bonds that are over about a tenth longer. A charged defect's values depend on where its electrons go, and have the Fermi level tied to the valence band's top unless they name the conduction band. Where a strain splits either edge, dipoles and slopes take its mean, while the series takes the highest valence state and the lowest conduction one. Under biaxial strain the crystal is a film on the named plane with a free face, and under uniaxial stress a bar along the named direction with free sides, both by linear elasticity. Slopes are for the printed orientation under each equivalent plane or direction. The series takes at each sign the one that lowers the energy most, as if the defect could turn. Each charge is oriented and turned by itself, so the difference of two charges' printed slopes needn't be a level's.", "notes": ["The series has no value for the charge 0 at any strain, since its run didn't finish."], "host_crystal": {"space_group": "F-43m", "a_b_c_Å": {"HSE06": [5.551, 5.551, 5.551], "DD-r²SCAN": [5.539, 5.539, 5.539], "r²SCAN": [5.547, 5.547, 5.547]}, "volume_per_atom_Å3": {"HSE06": 21.38, "DD-r²SCAN": 21.24, "r²SCAN": 21.33}, "bulk_modulus_GPa": {"HSE06": 85, "DD-r²SCAN": 87, "r²SCAN": 84}, "elastic_constants_in_HSE06_GPa": {"C11": 150, "C12": 53, "C44": 76}, "band_gap_eV": {"HSE06": 1.1, "DD-r²SCAN": 1.08, "r²SCAN": 0.77}, "gap_under_pressure_meV_per_GPa": {"HSE06": -17.6, "DD-r²SCAN": -16.5, "r²SCAN": -17.5, "G₀W₀": -11.4}, "dipole_to_add_per_unit_charge_for_the_conduction_band_in_HSE06_eV": [-1.5, -1.5, -1.5, 0.0, 0.0, 0.0]}, "states": [{"charge": 1, "net_spin_μB": 2, "structure_in_HSE06": {"point_group_within_0.04_Å": "-43m", "in_words": "One Re has 4 Ge at 2.46 Å, and lies on a site of Si, which in the perfect crystal has 4 neighbours at a mean 2.40 Å. The largest moments, in μB, are 1.79 on Re.", "nearest_atoms_Å": ["Re 0.00 0.00 0.00", "Ge 1.42 -1.42 -1.42", "Ge -1.42 1.42 -1.42", "Ge -1.42 -1.42 1.42", "Ge 1.42 1.42 1.42"]}, "Bader_charges_and_volumes_in_HSE06": "Re +0.00 e and 25.9 Å³; the perfect host's Ge -0.29 e and 23.2 Å³; the perfect host's Si +0.29 e and 19.6 Å³", "elastic_dipole_eV": {"HSE06": [2.6, 2.6, 2.6, 0.0, 0.0, 0.0], "DD-r²SCAN": [2.7, 2.7, 2.7, 0.0, 0.0, 0.0], "r²SCAN": [2.6, 2.6, 2.6, 0.0, 0.0, 0.0]}, "relaxation_volume_Å3": {"HSE06": 4.8, "DD-r²SCAN": 4.9, "r²SCAN": 4.9}, "relaxation_volume_with_the_Fermi_level_at_the_conduction_band_Å3": {"HSE06": 2.0, "DD-r²SCAN": 2.3, "r²SCAN": 2.1}, "slopes_of_the_formation_energy": {"meV_per_%_of_biaxial_strain": {"(0 0 1), (0 1 0), (1 0 0)": {"HSE06": -33, "DD-r²SCAN": -34, "r²SCAN": -33}}, "meV_per_%_of_strain_under_uniaxial_stress": {"[1 1 0], [1 -1 0], [1 0 -1], [0 1 1], [0 1 -1], [1 0 1]": {"HSE06": -16, "DD-r²SCAN": -17, "r²SCAN": -16}}}}, {"charge": 0, "net_spin_μB": 1, "structure_in_HSE06": {"point_group_within_0.04_Å": "-42m", "in_words": "One Re has 4 Ge at 2.43 Å, and lies on a site of Si, which in the perfect crystal has 4 neighbours at a mean 2.40 Å. The largest moments, in μB, are 0.89 on Re.", "nearest_atoms_Å": ["Re 0.00 0.00 0.00", "Ge 1.39 1.41 1.41", "Ge -1.39 1.41 -1.41", "Ge -1.39 -1.41 1.41", "Ge 1.39 -1.41 -1.41"]}, "Bader_charges_and_volumes_in_HSE06": "Re -0.05 e and 25.4 Å³", "elastic_dipole_eV": {"HSE06": [2.6, 1.4, 1.4, 0.0, 0.0, 0.0], "DD-r²SCAN": [2.8, 1.4, 1.4, 0.0, 0.0, 0.0], "r²SCAN": [2.6, 1.3, 1.3, 0.0, 0.0, 0.0]}, "relaxation_volume_Å3": {"HSE06": 3.4, "DD-r²SCAN": 3.5, "r²SCAN": 3.4}, "slopes_of_the_formation_energy": {"meV_per_%_of_biaxial_strain": {"(0 0 1), (0 1 0)": {"HSE06": -30, "DD-r²SCAN": -32, "r²SCAN": -31}, "(1 0 0)": {"HSE06": -9, "DD-r²SCAN": -9, "r²SCAN": -8}}, "meV_per_%_of_strain_under_uniaxial_stress": {"[1 1 0], [1 -1 0], [1 0 -1], [1 0 1]": {"HSE06": -14, "DD-r²SCAN": -15, "r²SCAN": -15}, "[0 1 1], [0 1 -1]": {"HSE06": -4, "DD-r²SCAN": -5, "r²SCAN": -4}}}}, {"charge": -1, "net_spin_μB": 0, "structure_in_HSE06": {"point_group_within_0.04_Å": "-43m", "in_words": "One Re has 4 Ge at 2.40 Å, and lies on a site of Si, which in the perfect crystal has 4 neighbours at a mean 2.40 Å.", "nearest_atoms_Å": ["Re 0.00 0.00 0.00", "Ge 1.38 1.38 1.38", "Ge -1.38 1.38 -1.38", "Ge -1.38 -1.38 1.38", "Ge 1.38 -1.38 -1.38"]}, "Bader_charges_and_volumes_in_HSE06": "Re -0.10 e and 25.0 Å³", "elastic_dipole_eV": {"HSE06": [1.5, 1.5, 1.5, 0.0, 0.0, 0.0], "DD-r²SCAN": [1.6, 1.6, 1.6, 0.0, 0.0, 0.0], "r²SCAN": [1.4, 1.4, 1.4, 0.0, 0.0, 0.0]}, "relaxation_volume_Å3": {"HSE06": 2.9, "DD-r²SCAN": 2.9, "r²SCAN": 2.6}, "relaxation_volume_with_the_Fermi_level_at_the_conduction_band_Å3": {"HSE06": 5.7, "DD-r²SCAN": 5.6, "r²SCAN": 5.4}, "slopes_of_the_formation_energy": {"meV_per_%_of_biaxial_strain": {"(0 0 1), (0 1 0), (1 0 0)": {"HSE06": -20, "DD-r²SCAN": -20, "r²SCAN": -18}}, "meV_per_%_of_strain_under_uniaxial_stress": {"[1 1 0], [1 -1 0], [1 0 -1], [0 1 1], [0 1 -1], [1 0 1]": {"HSE06": -9, "DD-r²SCAN": -10, "r²SCAN": -9}}}}], "levels": [{"transition": "(+1/0)", "notes": ["In r²SCAN it lies outside the gap."], "above_the_valence_band_eV": {"HSE06": 0.04, "DD-r²SCAN": 0.05, "r²SCAN": -0.1}, "growth_of_its_distance_from_the_valence_band_meV_per_GPa": {"HSE06": -9, "DD-r²SCAN": -9, "r²SCAN": -9}, "growth_of_its_distance_from_the_conduction_band_meV_per_GPa": {"HSE06": -8, "DD-r²SCAN": -8, "r²SCAN": -8}}, {"transition": "(0/-1)", "above_the_valence_band_eV": {"HSE06": 0.44, "DD-r²SCAN": 0.41, "r²SCAN": 0.23}, "growth_of_its_distance_from_the_valence_band_meV_per_GPa": {"HSE06": -3, "DD-r²SCAN": -4, "r²SCAN": -5}, "growth_of_its_distance_from_the_conduction_band_meV_per_GPa": {"HSE06": -14, "DD-r²SCAN": -13, "r²SCAN": -13}}], "agreement_of_the_methods": "Each of the defect's volumes and slopes has 3 methods. Of the 16 that aren't close to zero, they agree on every sign, and their range is a median 7% of the largest size. They agree on the order of the charges' volumes. With r²SCAN in a supercell of 512 sites with its own shape and k-point, the relaxation volume of the charge +1 is 4.5 Å³ against 4.9, which differs by 2% of the host's volume per atom. Its dipole's components change by up to 0.2 eV and its principal values by 0.2, of at most 2.6. With r²SCAN in a supercell of 512 sites with its own shape and k-point, the relaxation volume of the charge 0 is 3.2 Å³ against 3.4, which differs by 1% of the host's volume per atom. Its dipole's components change by up to 0.1 eV and its principal values by 0.1, of at most 2.6. With r²SCAN in a supercell of 512 sites with its own shape and k-point, the relaxation volume of the charge -1 is 2.6 Å³ against 2.6, which differs by 0% of the host's volume per atom. Its dipole's components change by up to 0.0 eV and its principal values by 0.0, of at most 1.4.", "series_in_HSE06": {"hydrostatic_pressure": {"volume_change_%": [-1.5, 0.0, 1.5], "pressure_GPa": [1.32, 0.0, -1.23], "band_gap_eV": [1.074, 1.096, 1.118], "charge_+1": {"change_in_formation_energy_meV": [39, 0, -37], "the_same_at_the_conduction_band_meV": [17, 0, -16], "mean_distance_from_Re_to_its_4_nearest_Ge_Å": [2.453, 2.462, 2.471]}, "charge_0": {"change_in_formation_energy_meV": [null, 0, null], "mean_distance_from_Re_to_its_4_nearest_Ge_Å": [null, 2.428, null]}, "charge_-1": {"change_in_formation_energy_meV": [24, 0, -22], "mean_distance_from_Re_to_its_4_nearest_Ge_Å": [2.389, 2.397, 2.405]}, "(+1/0)_above_the_valence_band_eV": [null, 0.04, null], "(0/-1)_above_the_valence_band_eV": [null, 0.441, null]}, "biaxial_strain_on_(0 0 1)_unless_another_is_named": {"strain_%": [-2.0, -1.0, 0.0, 1.0, 2.0], "stress_GPa": [-3.53, -1.71, 0.0, 1.6, 3.09], "volume_change_per_unit_strain": 1.29, "band_gap_eV": [0.855, 0.977, 1.096, 0.923, 0.755], "rise_of_the_valence_top_beyond_its_mean_slope_meV": [99, 47, 0, 88, 174], "what_spin–orbit_coupling_would_add_to_that_rise_meV": [1, 0, 0, -29, -40], "charge_+1": {"change_in_formation_energy_meV": [145, 76, 0, 51, 93], "the_same_at_the_conduction_band_meV": [-96, -43, 0, -122, -248], "mean_distance_from_Re_to_its_4_nearest_Ge_Å": [2.446, 2.454, 2.462, 2.47, 2.478]}, "charge_0": {"change_in_formation_energy_meV": [null, null, 0, null, null], "mean_distance_from_Re_to_its_4_nearest_Ge_Å": [null, null, 2.428, null, null]}, "charge_-1": {"change_in_formation_energy_meV": [-71, -30, 0, -110, -220], "mean_distance_from_Re_to_its_4_nearest_Ge_Å": [2.384, 2.391, 2.397, 2.404, 2.41]}, "(+1/0)_above_the_valence_band_eV": [null, null, 0.04, null, null], "(0/-1)_above_the_valence_band_eV": [null, null, 0.441, null, null]}, "uniaxial_stress_along_[1 1 0]_unless_another_is_named": {"strain_%": [-1.0, 0.0, 1.0], "stress_GPa": [-1.62, 0.0, 1.55], "volume_change_per_unit_strain": 0.62, "band_gap_eV": [0.991, 1.096, 1.006], "rise_of_the_valence_top_beyond_its_mean_slope_meV": [71, 0, 42], "what_spin–orbit_coupling_would_add_to_that_rise_meV": [-24, 0, -8], "charge_+1": {"change_in_formation_energy_meV": [84, 0, 23], "the_same_at_the_conduction_band_meV": [-22, 0, -68], "mean_distance_from_Re_to_its_4_nearest_Ge_Å": [2.458, 2.462, 2.466]}, "charge_0": {"change_in_formation_energy_meV": [null, 0, null], "mean_distance_from_Re_to_its_4_nearest_Ge_Å": [null, 2.428, null]}, "charge_-1": {"change_in_formation_energy_meV": [-63, 0, -52], "mean_distance_from_Re_to_its_4_nearest_Ge_Å": [2.394, 2.397, 2.4]}, "(+1/0)_above_the_valence_band_eV": [null, 0.04, null], "(0/-1)_above_the_valence_band_eV": [null, 0.441, null]}}, "run_times": ["HSE06 relaxation and search for lower states of the perfect supercell, in the DFT code (256 atoms): 55 s on one H200.", "HSE06 relaxation and search for lower states, in the DFT code, 3 runs (256 atoms): 3,611 to 12,498 s each on 32 vCPUs (AMD EPYC 9755).", "HSE06 relaxations and searches for lower states under strain of the perfect supercell, in the DFT code, 5 runs (256 atoms): 92 to 180 s each on one H200.", "HSE06 relaxations and searches for lower states under strain, in the DFT code, 2 runs (256 atoms): 10,362 to 33,090 s each on 32 vCPUs (AMD EPYC, Intel Xeon).", "DD-r²SCAN relaxation and search for lower states of the perfect supercell, in the DFT code (256 atoms): 74 s on one H200.", "DD-r²SCAN relaxation and search for lower states, in the DFT code, 3 runs (256 atoms): 90 to 231 s each on one H100.", "r²SCAN relaxation and search for lower states of the perfect supercell, in the DFT code, 2 runs (256 to 512 atoms): 131 to 1,737 s each on 32 vCPUs (AMD EPYC, AMD EPYC 9755).", "r²SCAN relaxation and search for lower states, in the DFT code, 6 runs (256 to 512 atoms): 465 to 3,291 s each on 32 vCPUs (AMD EPYC, AMD EPYC 9755).", "r²SCAN relaxation and search for lower states, in the DFT code, in which at least one calculation stopped for want of memory (512 atoms): 2,720 s on 32 vCPUs (AMD EPYC 9755)."]}